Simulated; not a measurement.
{"material": "Fm-3m Rb₂O(111) on P2₁/m Y₂S₃(10-1)", "family": "junctions of semiconductors and insulators", "design": {"substrate": "Y2S3", "film": "Rb2O", "fit": 1}, "method": "One abrupt interface between two stoichiometric slabs in vacuum, at 0 K, with the film strained to the substrate. Indices are on the axes of each space group's standard setting. Each crystal was relaxed beforehand in r²SCAN+rVV10 in VASP. The learned potential PET-MAD ranked its faces and endings, and with D3 chose the arrangement, and but for magnetic metals and some other magnets set the film's thinning and inner displacements and each slab's far face, which DFT holds as they are. r²SCAN+rVV10 in our DFT code (PAW, 480 eV, dipole correction) relaxed up to 6 Å on each side of the interface, and the same atoms of each slab alone, for up to three pairs of endings. The values are those of the pair with the highest work of separation less the cost of its two cuts, which is the potential's less what the bare slabs gain in DFT. Band edges are those of the unstrained bulk crystals in HSE06, plus any spin–orbit shift from r²SCAN in VASP, lined up by the atoms' potentials in each slab's middle, and followed to the interface along any field there.", "check_against_measurements": {"summary": "The valence offsets were compared with published measurements on 103 pairs, whatever face was measured, and the conduction offsets on 40, many of them derived from measured gaps. They were 0.91 and 0.93 eV off (root mean square). Half of the valence offsets were within 0.38 eV, but 19 missed by over 1 eV, and the worst by 3.9 eV. Sorted afterwards, those with a face that is said to be made neutral by a partly filled plane, or with a warning of a field, did no better than predicting no change, and those with a gap of over 6 eV were about 1.2 eV off. The work and the dipole are unchecked. About a fifth of the library was added after this comparison: most of its magnets, ordered alloys and semimetals, every crystal of over 24 atoms, and those with Pr, Nd or a noble gas.", "properties": {"valence offset": {"bar": "missed, with a mean error in a change of 0.92 eV, against a bar of 0.35 and 1.76 for predicting no change", "least_change_taken_as_resolved": "0.95 eV"}, "conduction offset": {"bar": "missed, with a mean error in a change of 0.70 eV, against a bar of 0.35 and 1.42 for predicting no change", "least_change_taken_as_resolved": "0.95 eV"}}}, "known_limit": "Our DFT code often warns that a k-mesh, which is shifted off Γ, lacks the crystal's symmetry. For 107 bulk crystals with that warning, the HSE06 gaps were within 0.1 eV of VASP's. Its effect on the slabs is untested.", "warnings": ["Only those faces of Y₂S₃ that have small cells were tried, so it may have one of lower energy.", "Nothing tests how far the two crystals would react in time, or whether this interface could be grown. Other faces, endings or oxygen contents can give very different values."], "caution": "Some of these results are doubtful; see the notes after them.", "substrate": {"formula": "Y2S3", "space_group": "P2_1/m", "lattice_lengths_A": [10.176, 4.015, 17.565], "face": "(10-1)", "cells_in_the_ending": 1, "outer_planes_before_relaxing": "YS, S at 0.5 Å, Y at 1.6 Å, YS₂ at 2.2 Å", "on_the_relaxed_bare_face": "each element's outermost atom lies at a depth of 0.0 Å for S and 0.3 Å for Y", "hse06_gap_eV": 2.34, "r2scan_rvv10_gap_without_spin_orbit_coupling_eV": 1.82, "spin_orbit_coupling_included": true, "bare_ionisation_energy_eV": 5.63, "bare_electron_affinity_eV": 3.29}, "film": {"formula": "Rb2O", "space_group": "Fm-3m", "lattice_lengths_A": [6.706, 6.706, 6.706], "face": "(111)", "cells_in_the_ending": 1, "outer_planes_before_relaxing": "Rb, O at 1.0 Å, Rb at 1.9 Å", "on_the_relaxed_bare_face": "each element's outermost atom lies at a depth of 0.0 Å for Rb and 1.1 Å for O", "note": "The lattice lengths are the unstrained crystal's, and the bare levels the strained film's.", "hse06_gap_eV": 2.75, "r2scan_rvv10_gap_without_spin_orbit_coupling_eV": 1.77, "spin_orbit_coupling_included": true, "bare_ionisation_energy_eV": 2.3, "bare_electron_affinity_eV": -0.45}, "fit": "8 cells of Rb₂O(111) on 2 of Y₂S₃(10-1), with [1-21] along [010], in 152.0 Å² and 240 atoms; the film is strained by −0.2% and −2.2% in the plane and +2.0% along its normal", "values": {"valence_offset_eV": 1.25, "conduction_offset_eV": 1.66, "work_of_separation_J_per_m2": 1.03, "shortest_distance_across_A": 2.0, "interface_dipole_eV": -2.08, "alignment": "staggered (type II), with the lower conduction edge in Y₂S₃ and the higher valence edge in Rb₂O"}, "standard_errors": {}, "definitions": {"valence_offset_eV": "The film's valence edge less the substrate's.", "conduction_offset_eV": "The film's conduction edge less the substrate's.", "work_of_separation_J_per_m2": "The energy to part the interface into two relaxed slabs, with the film still strained.", "shortest_distance_across_A": "The shortest distance between an atom of the substrate and one of the film.", "interface_dipole_eV": "How far joining raises the film's levels against the substrate's, from where a common vacuum level puts them."}, "search": ["the learned potential PET-MAD, with D3's dispersion, relaxed 32 placings of 2 pairs of endings, and has a work of separation of 1.09 J/m² for this one", "Y₂S₃ ends, before relaxing and in one cell of its face, in YS, S at 0.5 Å, Y at 1.6 Å, YS₂ at 2.2 Å", "Rb₂O ends, before relaxing and in one cell of its face, in Rb, O at 1.0 Å, Rb at 1.9 Å"], "other_endings": [], "bonding": "shortest distance across 2.00 Å (O–Y, the film's atom first); contacts within 1.17 times their covalent radii and 0.7 Å of both atoms' shortest: O–Y 2.0 per nm² at 2.00–2.28 Å, Rb–S 11.2 per nm² at 3.23–3.79 Å, Rb–Y 2.6 per nm² at 3.54–4.09 Å", "structure": {"cell_A": [[8.029, 0.0, 0.0], [0.0, 18.925, 0.0], [0.0, 0.0, 53.76]], "symbols": "S Y S Y S S Y S Y S S S Y Y S S Y Y S S S Y S Y S S Y S Y S S Y S Y S S Y S Y S S S Y Y S S Y Y S S S Y S Y S S Y S Y S S Y S Y S S Y S Y S S S Y Y S S Y Y S S S Y S Y S S Y S Y S S Y S Y S S Y S Y S S S Y Y S S Y Y S S S Y S Y S S Y S Y S Rb O Rb Rb O Rb Rb O Rb Rb O Rb Rb O Rb Rb O Rb Rb O Rb Rb O Rb Rb O Rb Rb O Rb Rb O Rb Rb O Rb Rb O Rb Rb O Rb Rb O Rb Rb O Rb Rb O Rb Rb O Rb Rb O Rb Rb O Rb Rb O Rb Rb O Rb Rb O Rb Rb O Rb Rb O Rb Rb O Rb Rb O Rb Rb O Rb Rb O Rb Rb O Rb Rb O Rb Rb O Rb Rb O Rb Rb O Rb Rb O Rb Rb O Rb Rb O Rb Rb O Rb Rb O Rb Rb O Rb", "substrate_atoms": 120, "positions_from_the_learned_potential_A": [[1.0, 8.21, 7.13], [1.0, 5.6, 7.42], [1.01, 2.93, 7.26], [3.01, 9.57, 8.47], [3.01, 5.48, 8.96], [1.0, 11.36, 8.81], [3.01, 2.66, 9.09], [1.01, 16.11, 9.96], [1.0, 13.51, 10.51], [1.0, 3.48, 10.82], [3.01, 8.26, 10.84], [3.01, 0.63, 11.03], [3.01, 5.32, 11.69], [3.01, 16.86, 11.62], [3.01, 14.17, 12.05], [1.0, 11.51, 12.41], [1.0, 8.86, 12.53], [1.01, 1.39, 12.77], [1.0, 6.22, 13.17], [1.0, 17.56, 13.53], [3.01, 3.36, 13.57], [3.01, 12.32, 14.0], [3.01, 9.43, 14.42], [1.0, 4.34, 15.28], [3.01, 14.82, 15.32], [1.0, 1.39, 15.57], [1.0, 16.45, 16.03], [1.0, 12.08, 16.1], [1.0, 9.36, 16.4], [1.0, 6.74, 16.59], [3.01, 4.09, 17.11], [3.01, 1.47, 17.3], [3.01, 17.67, 17.6], [3.01, 13.31, 17.67], [3.01, 9.44, 18.13], [1.0, 14.94, 18.39], [3.01, 6.49, 18.42], [1.0, 1.4, 19.28], [1.0, 17.44, 19.7], [1.0, 7.47, 20.13], [3.01, 12.19, 20.18], [3.0, 4.57, 20.54], [3.01, 9.38, 20.88], [3.02, 1.98, 21.12], [3.01, 18.23, 21.38], [1.04, 15.47, 21.6], [1.0, 12.8, 22.04], [1.0, 5.52, 22.1], [1.02, 10.21, 22.57], [0.99, 2.54, 22.85], [3.0, 7.33, 22.84], [3.03, 16.11, 23.13], [3.03, 13.54, 23.89], [0.96, 8.31, 24.52], [3.03, 17.92, 25.12], [0.86, 5.58, 24.92], [1.06, 0.95, 24.92], [3.02, 8.27, 26.34], [2.98, 5.37, 26.46], [3.0, 2.35, 26.14], [5.02, 8.21, 7.13], [5.02, 5.6, 7.42], [5.02, 2.93, 7.26], [7.02, 9.57, 8.47], [7.03, 5.48, 8.96], [5.01, 11.36, 8.81], [7.03, 2.66, 9.09], [5.02, 16.11, 9.96], [5.01, 13.51, 10.51], [5.02, 3.48, 10.82], [7.03, 8.26, 10.84], [7.03, 0.63, 11.03], [7.03, 5.32, 11.69], [7.03, 16.86, 11.62], [7.02, 14.17, 12.05], [5.02, 11.51, 12.41], [5.02, 8.86, 12.53], [5.02, 1.39, 12.77], [5.02, 6.22, 13.17], [5.02, 17.56, 13.53], [7.03, 3.36, 13.57], [7.03, 12.32, 14.0], [7.03, 9.43, 14.42], [5.02, 4.34, 15.28], [7.03, 14.82, 15.32], [5.02, 1.39, 15.57], [5.02, 16.45, 16.03], [5.02, 12.08, 16.1], [5.02, 9.36, 16.4], [5.02, 6.74, 16.59], [7.03, 4.09, 17.11], [7.03, 1.47, 17.3], [7.03, 17.67, 17.6], [7.03, 13.31, 17.67], [7.03, 9.44, 18.13], [5.02, 14.94, 18.39], [7.03, 6.49, 18.42], [5.02, 1.4, 19.28], [5.02, 17.44, 19.7], [5.02, 7.47, 20.13], [7.03, 12.19, 20.18], [7.03, 4.57, 20.54], [7.02, 9.39, 20.88], [7.02, 1.98, 21.11], [7.03, 18.22, 21.35], [5.0, 15.48, 21.59], [5.02, 12.8, 22.02], [5.02, 5.5, 22.06], [4.99, 10.2, 22.62], [5.04, 2.44, 22.87], [7.04, 7.36, 22.8], [7.03, 16.09, 23.07], [7.02, 13.53, 23.83], [5.07, 8.18, 24.51], [7.04, 17.86, 25.04], [5.11, 5.44, 24.82], [5.0, 0.93, 25.04], [7.0, 9.2, 25.99], [7.0, 4.48, 26.36], [7.07, 1.82, 26.59], [5.21, 3.91, 46.63], [6.58, 1.55, 45.44], [3.89, 1.55, 44.47], [6.59, 1.55, 42.48], [3.93, 1.55, 41.47], [5.27, 3.92, 40.49], [3.93, 1.55, 38.51], [5.27, 3.92, 37.52], [6.6, 1.55, 36.54], [5.27, 3.92, 34.56], [6.6, 1.55, 33.57], [3.78, 1.59, 32.53], [6.44, 1.24, 30.67], [3.76, 1.13, 29.87], [4.73, 3.6, 29.14], [5.21, 8.65, 46.63], [6.58, 6.28, 45.44], [3.89, 6.28, 44.47], [6.59, 6.28, 42.48], [3.93, 6.28, 41.47], [5.27, 8.65, 40.49], [3.93, 6.28, 38.51], [5.27, 8.65, 37.52], [6.6, 6.28, 36.54], [5.27, 8.65, 34.56], [6.6, 6.28, 33.57], [3.96, 6.17, 32.39], [5.53, 8.58, 28.81], [2.63, 5.15, 28.4], [4.42, 11.38, 26.47], [1.2, 6.28, 46.63], [2.56, 3.92, 45.44], [7.91, 3.92, 44.47], [2.58, 3.92, 42.48], [7.94, 3.92, 41.47], [1.25, 6.28, 40.49], [7.94, 3.92, 38.51], [1.25, 6.28, 37.52], [2.59, 3.92, 36.54], [1.25, 6.28, 34.56], [2.59, 3.92, 33.57], [8.02, 4.17, 32.43], [1.61, 2.58, 29.13], [6.72, 5.16, 28.17], [0.54, 7.11, 28.5], [5.21, 13.38, 46.63], [6.58, 11.01, 45.44], [3.89, 11.01, 44.47], [6.59, 11.01, 42.48], [3.93, 11.02, 41.47], [5.27, 13.38, 40.49], [3.93, 11.02, 38.51], [5.27, 13.38, 37.52], [6.6, 11.02, 36.54], [5.27, 13.38, 34.56], [6.6, 11.02, 33.57], [4.05, 11.06, 32.51], [6.49, 11.73, 29.89], [3.94, 11.07, 29.13], [6.22, 14.61, 27.16], [1.2, 11.01, 46.63], [2.56, 8.65, 45.44], [7.91, 8.65, 44.47], [2.58, 8.65, 42.48], [7.94, 8.65, 41.47], [1.25, 11.02, 40.49], [7.94, 8.65, 38.51], [1.25, 11.02, 37.52], [2.59, 8.65, 36.54], [1.25, 11.02, 34.56], [2.59, 8.65, 33.57], [7.81, 8.71, 32.37], [2.48, 9.17, 30.27], [7.96, 9.46, 29.76], [1.03, 11.12, 27.82], [5.21, 18.11, 46.63], [6.58, 15.74, 45.44], [3.89, 15.74, 44.47], [6.59, 15.74, 42.48], [3.93, 15.75, 41.47], [5.27, 18.11, 40.49], [3.93, 15.75, 38.51], [5.27, 18.11, 37.52], [6.6, 15.75, 36.54], [5.27, 18.11, 34.56], [6.6, 15.75, 33.57], [4.06, 15.63, 32.47], [6.8, 15.62, 30.33], [4.16, 15.6, 29.11], [5.02, 18.11, 28.33], [1.2, 15.74, 46.63], [2.56, 13.38, 45.44], [7.91, 13.38, 44.47], [2.58, 13.38, 42.48], [7.94, 13.38, 41.47], [1.25, 15.75, 40.49], [7.94, 13.38, 38.51], [1.25, 15.75, 37.52], [2.59, 13.38, 36.54], [1.25, 15.75, 34.56], [2.59, 13.38, 33.57], [0.06, 13.27, 32.51], [2.76, 13.41, 30.07], [0.21, 13.76, 28.76], [2.21, 14.93, 27.22], [1.2, 1.55, 46.63], [2.56, 18.11, 45.44], [7.91, 18.11, 44.47], [2.58, 18.11, 42.48], [7.94, 18.11, 41.47], [1.25, 1.55, 40.49], [7.94, 18.11, 38.51], [1.25, 1.55, 37.52], [2.59, 18.11, 36.54], [1.25, 1.55, 34.56], [2.59, 18.11, 33.57], [7.93, 18.05, 32.65], [2.51, 17.82, 30.67], [7.74, 18.09, 29.97], [0.87, 18.18, 27.82]], "relaxed_positions_A": [[1.0, 8.21, 7.13], [1.0, 5.6, 7.42], [1.01, 2.93, 7.26], [3.01, 9.57, 8.47], [3.01, 5.48, 8.96], [1.0, 11.36, 8.81], [3.01, 2.66, 9.09], [1.01, 16.11, 9.96], [1.0, 13.51, 10.51], [1.0, 3.48, 10.82], [3.01, 8.26, 10.84], [3.01, 0.63, 11.03], [3.01, 5.32, 11.69], [3.01, 16.86, 11.62], [3.01, 14.17, 12.05], [1.0, 11.51, 12.41], [1.0, 8.86, 12.53], [1.01, 1.39, 12.77], [1.0, 6.22, 13.17], [1.0, 17.56, 13.53], [3.01, 3.36, 13.57], [3.01, 12.32, 14.0], [3.01, 9.43, 14.42], [1.0, 4.34, 15.28], [3.01, 14.82, 15.32], [1.0, 1.39, 15.57], [1.0, 16.45, 16.03], [1.0, 12.08, 16.1], [1.0, 9.36, 16.4], [1.0, 6.74, 16.59], [3.01, 4.09, 17.11], [3.01, 1.47, 17.3], [3.01, 17.67, 17.6], [3.01, 13.31, 17.67], [3.01, 9.44, 18.13], [1.0, 14.94, 18.39], [3.01, 6.49, 18.42], [1.0, 1.4, 19.28], [1.0, 17.44, 19.7], [1.0, 7.47, 20.13], [3.01, 12.19, 20.18], [2.97, 4.56, 20.5], [3.0, 9.38, 20.91], [3.03, 1.98, 21.14], [3.0, 18.22, 21.35], [1.03, 15.46, 21.58], [1.0, 12.79, 22.07], [1.02, 5.48, 22.2], [1.01, 10.19, 22.62], [1.0, 2.57, 22.85], [2.98, 7.34, 22.81], [3.02, 16.11, 23.12], [3.03, 13.54, 23.88], [1.0, 8.2, 24.6], [3.08, 17.94, 25.07], [0.96, 5.52, 25.1], [1.15, 1.05, 24.99], [3.06, 8.26, 26.39], [3.28, 5.34, 26.87], [3.13, 2.35, 26.17], [5.02, 8.21, 7.13], [5.02, 5.6, 7.42], [5.02, 2.93, 7.26], [7.02, 9.57, 8.47], [7.03, 5.48, 8.96], [5.01, 11.36, 8.81], [7.03, 2.66, 9.09], [5.02, 16.11, 9.96], [5.01, 13.51, 10.51], [5.02, 3.48, 10.82], [7.03, 8.26, 10.84], [7.03, 0.63, 11.03], [7.03, 5.32, 11.69], [7.03, 16.86, 11.62], [7.02, 14.17, 12.05], [5.02, 11.51, 12.41], [5.02, 8.86, 12.53], [5.02, 1.39, 12.77], [5.02, 6.22, 13.17], [5.02, 17.56, 13.53], [7.03, 3.36, 13.57], [7.03, 12.32, 14.0], [7.03, 9.43, 14.42], [5.02, 4.34, 15.28], [7.03, 14.82, 15.32], [5.02, 1.39, 15.57], [5.02, 16.45, 16.03], [5.02, 12.08, 16.1], [5.02, 9.36, 16.4], [5.02, 6.74, 16.59], [7.03, 4.09, 17.11], [7.03, 1.47, 17.3], [7.03, 17.67, 17.6], [7.03, 13.31, 17.67], [7.03, 9.44, 18.13], [5.02, 14.94, 18.39], [7.03, 6.49, 18.42], [5.02, 1.4, 19.28], [5.02, 17.44, 19.7], [5.02, 7.47, 20.13], [7.03, 12.19, 20.18], [7.09, 4.56, 20.5], [7.04, 9.37, 20.92], [7.04, 1.97, 21.13], [7.03, 18.21, 21.33], [5.0, 15.47, 21.58], [5.02, 12.78, 22.04], [5.03, 5.48, 21.97], [5.0, 10.17, 22.64], [5.05, 2.4, 22.85], [7.06, 7.31, 22.81], [7.03, 16.09, 23.09], [7.01, 13.53, 23.83], [5.05, 8.09, 24.51], [7.12, 17.91, 25.0], [4.94, 5.34, 24.58], [5.07, 0.93, 25.06], [6.98, 9.06, 26.02], [6.73, 4.59, 26.27], [7.14, 1.96, 26.56], [5.25, 3.99, 46.54], [6.61, 1.62, 45.35], [3.93, 1.62, 44.38], [6.63, 1.62, 42.39], [3.96, 1.63, 41.38], [5.3, 3.99, 40.4], [3.96, 1.63, 38.42], [5.3, 3.99, 37.43], [6.64, 1.63, 36.45], [5.3, 3.99, 34.47], [6.64, 1.63, 33.49], [3.88, 1.61, 32.59], [6.54, 1.45, 30.55], [3.9, 1.27, 29.92], [4.39, 3.95, 29.93], [5.25, 8.72, 46.54], [6.61, 6.35, 45.35], [3.93, 6.35, 44.38], [6.63, 6.35, 42.39], [3.96, 6.36, 41.38], [5.3, 8.72, 40.4], [3.96, 6.36, 38.42], [5.3, 8.72, 37.43], [6.64, 6.36, 36.45], [5.3, 8.72, 34.47], [6.64, 6.36, 33.49], [3.96, 6.37, 32.48], [5.44, 8.68, 28.83], [2.29, 5.08, 28.59], [4.47, 11.33, 26.54], [1.23, 6.35, 46.54], [2.6, 3.99, 45.35], [7.94, 3.99, 44.38], [2.61, 3.99, 42.39], [7.98, 3.99, 41.38], [1.29, 6.36, 40.4], [7.98, 3.99, 38.42], [1.29, 6.36, 37.43], [2.62, 3.99, 36.45], [1.29, 6.36, 34.47], [2.62, 3.99, 33.49], [8.1, 4.14, 32.4], [1.64, 2.31, 29.03], [5.42, 5.26, 27.66], [0.29, 7.03, 28.46], [5.25, 13.45, 46.54], [6.61, 11.08, 45.35], [3.93, 11.09, 44.38], [6.63, 11.08, 42.39], [3.96, 11.09, 41.38], [5.3, 13.45, 40.4], [3.96, 11.09, 38.42], [5.3, 13.45, 37.43], [6.64, 11.09, 36.45], [5.3, 13.45, 34.47], [6.64, 11.09, 33.49], [4.03, 11.1, 32.46], [6.56, 11.66, 30.14], [3.96, 11.09, 29.2], [6.17, 14.54, 27.37], [1.23, 11.08, 46.54], [2.6, 8.72, 45.35], [7.94, 8.72, 44.38], [2.61, 8.72, 42.39], [7.98, 8.72, 41.38], [1.29, 11.09, 40.4], [7.98, 8.72, 38.42], [1.29, 11.09, 37.43], [2.62, 8.72, 36.45], [1.29, 11.09, 34.47], [2.62, 8.72, 33.49], [7.84, 8.75, 32.38], [2.45, 9.09, 30.31], [7.94, 9.34, 29.7], [1.02, 11.08, 27.89], [5.25, 18.18, 46.54], [6.61, 15.82, 45.35], [3.93, 15.82, 44.38], [6.63, 15.82, 42.39], [3.96, 15.82, 41.38], [5.3, 18.18, 40.4], [3.96, 15.82, 38.42], [5.3, 18.18, 37.43], [6.64, 15.82, 36.45], [5.3, 18.18, 34.47], [6.64, 15.82, 33.49], [4.06, 15.72, 32.44], [6.81, 15.76, 30.41], [4.15, 15.7, 29.16], [5.09, 18.22, 28.39], [1.23, 15.81, 46.54], [2.6, 13.45, 45.35], [7.94, 13.45, 44.38], [2.61, 13.45, 42.39], [7.98, 13.45, 41.38], [1.29, 15.82, 40.4], [7.98, 13.45, 38.42], [1.29, 15.82, 37.43], [2.62, 13.45, 36.45], [1.29, 15.82, 34.47], [2.62, 13.45, 33.49], [0.06, 13.43, 32.5], [2.78, 13.43, 30.22], [0.23, 13.75, 28.87], [2.3, 14.74, 27.3], [1.23, 1.62, 46.54], [2.6, 18.18, 45.35], [7.94, 18.18, 44.38], [2.61, 18.18, 42.39], [7.98, 18.18, 41.38], [1.29, 1.63, 40.4], [7.98, 18.18, 38.42], [1.29, 1.63, 37.43], [2.62, 18.18, 36.45], [1.29, 1.63, 34.47], [2.62, 18.18, 33.49], [7.94, 18.17, 32.61], [2.57, 17.95, 30.67], [7.79, 18.24, 29.89], [0.92, 17.8, 27.78]], "largest_force_eV_per_A": 0.047}, "notes_on_the_results": {"warnings": ["Alone, the slab of Rb₂O has states deep in its gap, as a face that isn't fully reconstructed does. Its bare levels, the dipole and the work may therefore be far from a real surface's, and so may the line-up where the crystals hardly bond.", "The joined cell has rearranged, moving an atom of O in Rb₂O by 3.4 Å, and another search could end elsewhere.", "The crystals have begun to react or mix, and the values include that. These atoms have lost at least half of their shortest bonds to their own crystal, and are bonded to the other: 2 O of Rb₂O (from Rb to Y) and 2 Rb of Rb₂O (from O to S)."]}, "run_times": ["structure search with the learned potential PET-MAD and D3 (240 atoms): 620 s on 16 vCPUs (AMD EPYC).", "r²SCAN+rVV10 potentials and edges of a bulk crystal in our DFT code, 2 runs (3 to 30 atoms): 9 to 10 s each on 16 vCPUs (AMD EPYC, Intel Xeon).", "HSE06 band edges of a bulk crystal in our DFT code (30 atoms): 9 s on 60 vCPUs (AMD EPYC).", "HSE06 band edges of a bulk crystal in our DFT code (3 atoms): 5 s on 16 vCPUs (AMD EPYC).", "r²SCAN+rVV10 relaxation of a slab in our DFT code, 3 runs (120 to 240 atoms): 92 to 2,512 s each on 16 vCPUs (AMD EPYC, Intel Xeon).", "r²SCAN+rVV10 single point of a slab in our DFT code (240 atoms): 385 s on 60 vCPUs (Intel Xeon).", "r²SCAN+rVV10 single point of a slab in our DFT code, 2 runs (120 atoms): 64 to 88 s each on 16 vCPUs (AMD EPYC)."]}